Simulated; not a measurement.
{"series": "On LaF₃(0001), one La atom takes one NMe₃ after another", "what_changes": "their number", "about": "These values are gathered from the members' own records, and the series may have further members that aren't given here. A pair of members is compared in the methods that have both. The methods disagree on it if two put it in opposite orders, each by more than any stated margin, and it's otherwise too close to tell if one is within that margin. Signs are counted likewise. A percentage is null where the mean size is within the margin. Agreement between methods doesn't show that they're right.", "quantities": [{"quantity": "the energy of the whole removal from this site, in eV", "methods_and_checks": ["A model of a step in thermal atomic layer etching. Materials and reagents are varied systematically, so this pair needn't be a known or workable etch. Each value is the energy of its equation's right side less the left, so a large positive one is a very unfavourable step. What isn't in square brackets is a gas. Each gas is the one written molecule, though some would condense or form dimers, as those of Al and Ga do strongly. Plane-wave PAW DFT, with no zero-point terms. Learned potentials proposed the structures, r²SCAN+rVV10 converged them, and any other method is a single point on those. RPBE has no dispersion term, so can put a state that dispersion binds, as it does a large adsorbed molecule, far too high. This sort of step hasn't been checked against measurements on surfaces. With two or more ligands on the atom, one search alone can miss a far lower form. "], "members": [{"member": "1", "note": "[surface] + NMe₃ → [vacancy] + LaF₃(NMe₃).", "r²SCAN+rVV10": 5.15, "HSE06-D3(BJ)": 4.78, "rev-vdW-DF2": 4.25, "RPBE": 2.39, "ωB97M-V": 5.35}, {"member": "2", "note": "[surface] + 2 NMe₃ → [vacancy] + LaF₃(NMe₃)₂.", "r²SCAN+rVV10": 4.22, "HSE06-D3(BJ)": 3.85, "rev-vdW-DF2": 3.4, "RPBE": 1.85, "ωB97M-V": 4.39}], "agreement": {"margin": 0.03, "all methods but RPBE": {"on_each_member's_sign": {"agree": 2, "disagree": 0}, "on_each_pair's_order": {"agree": 1, "disagree": 0}}, "all methods": {"on_each_member's_sign": {"agree": 2, "disagree": 0}, "on_each_pair's_order": {"agree": 1, "disagree": 0}}, "HSE06-D3(BJ) against r²SCAN+rVV10": {"on_each_member's_sign": {"agree": 2, "disagree": 0}, "on_each_pair's_order": {"agree": 1, "disagree": 0}, "mean_difference": -0.37, "mean_absolute_difference_as_percent_of_the_mean_size": 7.9, "mean_absolute_difference_in_changes_between_members_as_percent_of_their_mean_size": 0.0}, "rev-vdW-DF2 against r²SCAN+rVV10": {"on_each_member's_sign": {"agree": 2, "disagree": 0}, "on_each_pair's_order": {"agree": 1, "disagree": 0}, "mean_difference": -0.86, "mean_absolute_difference_as_percent_of_the_mean_size": 18.4, "mean_absolute_difference_in_changes_between_members_as_percent_of_their_mean_size": 8.6}, "ωB97M-V against r²SCAN+rVV10": {"on_each_member's_sign": {"agree": 2, "disagree": 0}, "on_each_pair's_order": {"agree": 1, "disagree": 0}, "mean_difference": 0.185, "mean_absolute_difference_as_percent_of_the_mean_size": 3.9, "mean_absolute_difference_in_changes_between_members_as_percent_of_their_mean_size": 3.2}, "RPBE against r²SCAN+rVV10": {"on_each_member's_sign": {"agree": 2, "disagree": 0}, "on_each_pair's_order": {"agree": 1, "disagree": 0}, "mean_difference": -2.56, "mean_absolute_difference_as_percent_of_the_mean_size": 54.7, "mean_absolute_difference_in_changes_between_members_as_percent_of_their_mean_size": 41.9}}}, {"quantity": "the energy of the whole removal from the bulk crystal, in eV", "methods_and_checks": ["A model of a step in thermal atomic layer etching. Materials and reagents are varied systematically, so this pair needn't be a known or workable etch. Each value is the energy of its equation's right side less the left, so a large positive one is a very unfavourable step. What isn't in square brackets is a gas. Each gas is the one written molecule, though some would condense or form dimers, as those of Al and Ga do strongly. Plane-wave PAW DFT, with no zero-point terms. Learned potentials proposed the structures, r²SCAN+rVV10 converged them, and any other method is a single point on those. RPBE has no dispersion term, so can put a state that dispersion binds, as it does a large adsorbed molecule, far too high. This sort of step hasn't been checked against measurements on surfaces. With two or more ligands on the atom, one search alone can miss a far lower form. "], "members": [{"member": "1", "note": "[La's share of the crystal] + NMe₃ → LaF₃(NMe₃).", "r²SCAN+rVV10": 3.41, "HSE06-D3(BJ)": 3.31, "rev-vdW-DF2": 2.86, "RPBE": 1.73, "ωB97M-V": 3.58}, {"member": "2", "note": "[La's share of the crystal] + 2 NMe₃ → LaF₃(NMe₃)₂.", "r²SCAN+rVV10": 2.49, "HSE06-D3(BJ)": 2.39, "rev-vdW-DF2": 2.01, "RPBE": 1.19, "ωB97M-V": 2.62}], "agreement": {"margin": 0.03, "all methods but RPBE": {"on_each_member's_sign": {"agree": 2, "disagree": 0}, "on_each_pair's_order": {"agree": 1, "disagree": 0}}, "all methods": {"on_each_member's_sign": {"agree": 2, "disagree": 0}, "on_each_pair's_order": {"agree": 1, "disagree": 0}}, "HSE06-D3(BJ) against r²SCAN+rVV10": {"on_each_member's_sign": {"agree": 2, "disagree": 0}, "on_each_pair's_order": {"agree": 1, "disagree": 0}, "mean_difference": -0.1, "mean_absolute_difference_as_percent_of_the_mean_size": 3.4, "mean_absolute_difference_in_changes_between_members_as_percent_of_their_mean_size": 0.0}, "rev-vdW-DF2 against r²SCAN+rVV10": {"on_each_member's_sign": {"agree": 2, "disagree": 0}, "on_each_pair's_order": {"agree": 1, "disagree": 0}, "mean_difference": -0.515, "mean_absolute_difference_as_percent_of_the_mean_size": 17.5, "mean_absolute_difference_in_changes_between_members_as_percent_of_their_mean_size": 7.6}, "ωB97M-V against r²SCAN+rVV10": {"on_each_member's_sign": {"agree": 2, "disagree": 0}, "on_each_pair's_order": {"agree": 1, "disagree": 0}, "mean_difference": 0.15, "mean_absolute_difference_as_percent_of_the_mean_size": 5.1, "mean_absolute_difference_in_changes_between_members_as_percent_of_their_mean_size": 4.3}, "RPBE against r²SCAN+rVV10": {"on_each_member's_sign": {"agree": 2, "disagree": 0}, "on_each_pair's_order": {"agree": 1, "disagree": 0}, "mean_difference": -1.49, "mean_absolute_difference_as_percent_of_the_mean_size": 50.5, "mean_absolute_difference_in_changes_between_members_as_percent_of_their_mean_size": 41.3}}}]}